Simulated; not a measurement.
{"material": "Pm-3m ScAl₃(100) on F-43m InAs(100)", "family": "metals on semiconductors and insulators", "design": {"substrate": "InAs", "film": "ScAl3", "fit": 1}, "method": "One abrupt interface between two stoichiometric slabs in vacuum, at 0 K, with the film strained to the substrate. Indices are on the axes of each space group's standard setting. Each crystal was relaxed beforehand in r²SCAN+rVV10 in VASP. The learned potential PET-MAD ranked its faces and endings, and with D3 chose the arrangement, and but for magnetic metals and some other magnets set the film's thinning and inner displacements and each slab's far face, which DFT holds as they are. r²SCAN+rVV10 in our DFT code (PAW, 480 eV, dipole correction) relaxed up to 6 Å on each side of the interface, and the same atoms of each slab alone, for up to three pairs of endings. The values are those of the pair with the highest work of separation less the cost of its two cuts, which is the potential's less what the bare slabs gain in DFT. Band edges are those of the unstrained bulk crystals in HSE06, plus any spin–orbit shift from r²SCAN in VASP, lined up by the atoms' potentials in each slab's middle, and followed to the interface along any field there.", "check_against_measurements": {"summary": "The barriers were compared with published measurements on 249 pairs, whatever face was measured and with a pair's two barriers related by its measured gap, and were 0.45 eV off for electrons and 0.53 for holes (root mean square), with the largest misses on wide gaps. Their differences between two substrates under one metal beat predicting none, though for electrons only narrowly without the gaps of over 5 eV, but those between two metals on one substrate didn't: they were 0.44 eV off against 0.38, though 70% of those measured at 0.2 eV or more had the right sign. The works were compared with those of 62 pairs, mostly from liquid drops on ceramics or glass and then raised by 28% (the median by which the solid metals' calculated surface energies exceed their liquids' measured surface tensions), and were 0.76 J/m² too high on average, most of all on nitrides, SiC and diamond, and their differences were worse than predicting none (1.04 against 0.54 J/m²). The dipole is unchecked. Where two metals' barriers were calculated to differ by 0.65 eV or more, the measured difference was typically a third of that, so a ranking of metals is the calculation's, and may not hold in real contacts. The 25 electron barriers that were calculated at 0.6 eV or less, with 1.5 eV or more for holes, were 0.5 eV too low on average. About a fifth of the library was added after this comparison: most of its magnets, ordered alloys and semimetals, every crystal of over 24 atoms, and those with Pr, Nd or a noble gas. Eleven electron barriers with those metals, seven of them Cr's, were then 0.77 eV off, or 0.43 without Cr on BN, which was 2.2 eV too low. Three more were stopped unfinished.", "properties": {"electron barrier": {"bar": "missed, with an error in a change of substrate of 0.63 eV, against a bar of 0.40 and 1.31 for predicting no change", "least_change_taken_as_resolved": "0.65 eV"}, "hole barrier": {"bar": "missed, with an error in a change of substrate of 0.80 eV, against a bar of 0.40 and 1.71 for predicting no change", "least_change_taken_as_resolved": "0.8 eV"}}, "failed": {"a barrier's change between two metals on one substrate": "an error of 0.44 eV, against a bar of 0.40 and 0.38 for predicting no change", "work of separation": "an error in a change of 1.04 J/m², against a bar of 0.45 and 0.54 for predicting no change"}}, "known_limit": "Against measurements of liquid metals on crystals with a gap, this method's works of separation did worse than predicting no change. They are those of ideal, clean faces, and can be many times the measured ones, above all on diamond, SiC and nitrides. Our DFT code often warns that a k-mesh, which is shifted off Γ, lacks the crystal's symmetry. For 107 bulk crystals with that warning, the HSE06 gaps were within 0.1 eV of VASP's. Its effect on the slabs is untested.", "warnings": ["Nothing tests how far the two crystals would react in time, or whether this interface could be grown. Other faces, endings or oxygen contents can give very different values."], "caution": "Some of these results are doubtful; see the notes after them.", "substrate": {"formula": "InAs", "space_group": "F-43m", "lattice_lengths_A": [6.088, 6.088, 6.088], "face": "(100)", "cells_in_the_ending": 2, "outer_planes_before_relaxing": "In, As₂ at 1.5 Å", "on_the_relaxed_bare_face": "each element's outermost atom lies at a depth of 0.0 Å for In and 0.2 Å for As", "hse06_gap_eV": 0.29, "r2scan_rvv10_gap_without_spin_orbit_coupling_eV": 0.12, "spin_orbit_coupling_included": true, "bare_ionisation_energy_eV": 4.78, "bare_electron_affinity_eV": 4.49}, "film": {"formula": "ScAl3", "space_group": "Pm-3m", "lattice_lengths_A": [4.079, 4.079, 4.079], "face": "(100)", "cells_in_the_ending": 1, "outer_planes_before_relaxing": "ScAl, Al₂ at 2.0 Å", "on_the_relaxed_bare_face": "each element's outermost atom lies at a depth of 0.0 Å for Sc and 0.1 Å for Al", "note": "The lattice lengths are the unstrained crystal's, and the bare levels the strained film's.", "bare_work_function_eV": 3.77}, "fit": "9 cells of ScAl₃(100) on 8 of InAs(100), with [001] along [001], in 148.2 Å² and 236 atoms; the film is strained by −0.5% and −0.5% in the plane and +0.5% along its normal", "values": {"electron_barrier_eV": -0.37, "hole_barrier_eV": 0.66, "work_of_separation_J_per_m2": 1.33, "shortest_distance_across_A": 2.53, "interface_dipole_eV": -0.35}, "standard_errors": {"work_of_separation_J_per_m2": 0.16, "electron_barrier_eV": 0.4, "hole_barrier_eV": 0.4, "interface_dipole_eV": 0.43, "shortest_distance_across_A": 0.04}, "definitions": {"electron_barrier_eV": "The substrate's conduction edge less the Fermi level.", "hole_barrier_eV": "The Fermi level less the substrate's valence edge.", "work_of_separation_J_per_m2": "The energy to part the interface into two relaxed slabs, with the film still strained.", "shortest_distance_across_A": "The shortest distance between an atom of the substrate and one of the film.", "interface_dipole_eV": "How far joining raises the film's levels against the substrate's, from where a common vacuum level puts them.", "standard_errors": "Rough allowances for tied endings, a field in a slab, charge in r²SCAN's bands or a semimetal's gap on the k-mesh. They aren't statistical, and leave out the method's own error."}, "search": ["the learned potential PET-MAD, with D3's dispersion, relaxed 32 placings of 4 pairs of endings, and has a work of separation of 1.43 J/m² for this one", "InAs(100) is made neutral by a partly filled outer plane, and ends, before relaxing and in 2 cells of its face, in In, As₂ at 1.5 Å", "ScAl₃ ends, before relaxing and in one cell of its face, in ScAl, Al₂ at 2.0 Å"], "other_endings": ["in the same DFT with InAs ending in As, In₂ at 1.5 Å, which ranks 0.03 J/m² behind: electron barrier −0.08 eV, hole barrier 0.37 eV, dipole −0.77 eV and work of separation 1.61 J/m², with a bare ionisation energy of 4.91 eV for InAs and Al–As nearest across (its joined cell's furthest atom, of As, moved 1.09 Å; less sure, for a field in a slab, a negative barrier and a rearranged bare slab)", "in the same DFT with InAs ending in As, In₂ at 1.5 Å and ScAl₃ ending in Al₂, ScAl at 2.0 Å, which ranks 0.04 J/m² behind: electron barrier −0.12 eV, hole barrier 0.41 eV, dipole −0.09 eV and work of separation 1.64 J/m², with a bare ionisation energy of 4.91 eV for InAs, a bare work function of 4.41 eV for ScAl₃ and Al–As nearest across (its joined cell's furthest atom, of As, moved 1.48 Å; less sure, for a field in a slab, a negative barrier, a rearranged joined cell and a rearranged bare slab)", "another pair of endings ties with the first, in this ranking or in the potential's alone, so its values could have come first"], "bonding": "shortest distance across 2.53 Å (Al–As, the film's atom first); contacts within 1.17 times their covalent radii and 0.7 Å of both atoms' shortest: Al–As 4.0 per nm² at 2.53–2.77 Å, Sc–As 9.4 per nm² at 2.65–3.02 Å, Al–In 2.7 per nm² at 2.79–3.05 Å, Sc–In 5.4 per nm² at 2.99–3.27 Å", "structure": {"cell_A": [[8.609, 8.609, 0.0], [-8.609, 8.609, 0.0], [0.0, 0.0, 48.0]], "symbols": "In As As In In As As In In As As In In As As In In As As In In As As In In As As In In As As In In As As In In As As In In As As In In As As In In As As In In As As In In As As In In As As In In As As In In As As In In As As In In As As In In As As In In As As In In As As In In As As In In As As In In As As In In As As In In As As In In As As In In As As In In As As In In As As In Al Al Sc Al Al Al Sc Al Al Al Sc Al Al Al Sc Al Al Al Sc Al Al Al Sc Al Al Al Sc Al Al Al Sc Al Al Al Sc Al Al Al Sc Al Al Al Sc Al Al Al Sc Al Al Al Sc Al Al Al Sc Al Al Al Sc Al Al Al Sc Al Al Al Sc Al Al Al Sc Al Al Al Sc Al Al Al Sc Al Al Al Sc Al Al Al Sc Al Al Al Sc Al Al Al Sc Al Al Al Sc Al Al Al Sc Al Al Al Sc Al", "substrate_atoms": 128, "positions_from_the_learned_potential_A": [[-4.3, 4.3, 6.82], [1.82, 4.31, 6.95], [-1.81, 4.31, 6.95], [-2.15, 6.46, 8.55], [-2.15, 2.15, 8.55], [-0.0, 2.15, 10.08], [0.0, 6.46, 10.09], [4.3, 4.3, 11.59], [-0.0, 4.3, 11.59], [2.15, 4.3, 13.12], [-2.15, 4.3, 13.12], [2.15, 2.15, 14.64], [-2.15, 2.15, 14.64], [-0.0, 2.15, 16.16], [0.0, 6.46, 16.16], [-4.3, 4.3, 17.68], [0.0, 4.3, 17.68], [2.15, 4.3, 19.2], [-2.15, 4.3, 19.2], [2.15, 2.15, 20.73], [2.15, 6.46, 20.73], [0.0, 2.15, 22.25], [0.0, 6.46, 22.25], [-4.3, 4.3, 23.77], [0.0, 4.3, 23.77], [2.2, 4.32, 25.37], [-2.15, 4.32, 25.3], [-2.15, 6.48, 26.86], [-2.05, 2.21, 26.88], [-0.13, 2.77, 28.74], [0.13, 8.54, 29.13], [-0.03, 5.66, 28.58], [-8.6, 8.61, 6.82], [-2.49, 8.61, 6.95], [-6.11, 8.61, 6.95], [2.15, 2.16, 8.55], [-6.46, 6.46, 8.55], [-4.3, 6.45, 10.08], [-4.3, 10.77, 10.09], [-0.0, 8.61, 11.59], [-4.3, 8.61, 11.59], [-2.15, 8.61, 13.12], [-6.46, 8.61, 13.12], [-2.15, 6.46, 14.64], [-6.46, 6.46, 14.64], [-4.3, 6.46, 16.16], [-4.3, 10.76, 16.16], [-8.61, 8.61, 17.68], [-4.3, 8.61, 17.68], [-2.15, 8.61, 19.2], [-6.46, 8.61, 19.2], [-2.15, 6.46, 20.73], [-2.15, 10.76, 20.73], [-4.3, 6.46, 22.25], [-4.3, 10.76, 22.25], [-8.61, 8.61, 23.77], [-4.3, 8.61, 23.77], [-2.11, 8.67, 25.39], [-6.52, 8.74, 25.27], [2.03, 2.24, 27.01], [2.07, 15.1, 26.58], [-4.45, 6.56, 28.23], [-3.14, 11.11, 29.12], [-5.02, 9.12, 28.6], [0.01, 8.61, 6.82], [6.12, 8.61, 6.95], [2.5, 8.61, 6.95], [2.15, 10.77, 8.55], [2.15, 6.46, 8.55], [4.3, 6.45, 10.08], [4.3, 10.77, 10.09], [8.61, 8.61, 11.59], [4.3, 8.61, 11.59], [6.46, 8.61, 13.12], [2.15, 8.61, 13.12], [6.46, 6.46, 14.64], [2.15, 6.46, 14.64], [4.3, 6.46, 16.16], [4.3, 10.76, 16.16], [0.0, 8.61, 17.68], [4.3, 8.61, 17.68], [6.46, 8.61, 19.2], [2.15, 8.61, 19.2], [-2.15, 15.07, 20.73], [6.46, 10.76, 20.73], [4.3, 6.46, 22.25], [4.3, 10.76, 22.25], [0.0, 8.61, 23.77], [4.3, 8.61, 23.77], [6.49, 8.65, 25.35], [2.12, 8.63, 25.3], [2.3, 10.79, 26.83], [2.08, 6.5, 26.88], [5.75, 5.93, 29.11], [4.42, 10.62, 28.39], [3.88, 7.96, 28.53], [-4.3, 12.91, 6.82], [1.82, 12.92, 6.95], [-1.81, 12.92, 6.95], [6.46, 6.46, 8.55], [-2.15, 10.76, 8.55], [-0.0, 10.75, 10.08], [0.0, 15.07, 10.09], [4.3, 12.91, 11.59], [-0.0, 12.91, 11.59], [2.15, 12.91, 13.12], [-2.15, 12.91, 13.12], [2.15, 10.76, 14.64], [-2.15, 10.76, 14.64], [-0.0, 10.76, 16.16], [0.0, 15.07, 16.16], [-4.3, 12.91, 17.68], [0.0, 12.91, 17.68], [2.15, 12.91, 19.2], [-2.15, 12.91, 19.2], [2.15, 10.76, 20.73], [2.15, 15.07, 20.73], [-0.0, 10.76, 22.25], [0.0, 15.07, 22.25], [-4.3, 12.91, 23.77], [0.0, 12.91, 23.77], [2.16, 12.87, 25.24], [-2.15, 12.86, 25.27], [-1.77, 15.03, 26.64], [-1.72, 10.84, 26.91], [0.41, 11.32, 28.68], [0.11, 17.1, 29.17], [0.19, 14.26, 28.6], [-5.6, 5.66, 41.17], [3.01, 11.4, 41.18], [1.57, 12.83, 39.06], [-4.17, 4.22, 39.12], [-5.6, 5.66, 37.03], [3.01, 11.4, 37.03], [1.56, 12.83, 34.99], [-4.17, 4.23, 34.96], [-5.62, 5.64, 32.92], [2.99, 11.41, 32.94], [1.54, 12.79, 30.82], [-4.19, 4.2, 31.04], [-2.73, 8.53, 41.17], [-2.73, 5.66, 41.18], [-4.17, 7.09, 39.06], [-1.3, 7.09, 39.12], [-2.73, 8.53, 37.03], [-2.73, 5.66, 37.03], [-4.16, 7.11, 34.97], [-1.29, 7.09, 34.98], [-2.7, 8.51, 32.88], [-2.72, 5.66, 32.91], [-4.2, 7.03, 30.82], [-1.26, 7.08, 30.88], [0.14, 11.4, 41.17], [0.14, 8.53, 41.18], [-1.3, 9.96, 39.06], [1.57, 9.96, 39.12], [0.14, 11.4, 37.03], [0.14, 8.53, 37.03], [-1.3, 9.96, 34.99], [1.56, 9.96, 34.98], [0.14, 11.38, 32.9], [0.13, 8.51, 32.91], [-1.3, 10.03, 30.8], [1.58, 9.93, 30.91], [-2.73, 2.79, 41.17], [5.88, 8.53, 41.18], [4.44, 9.96, 39.06], [-1.3, 1.36, 39.12], [-2.73, 2.79, 37.03], [5.88, 8.53, 37.03], [4.44, 9.96, 34.99], [-1.29, 1.36, 35.0], [-2.74, 2.8, 32.95], [5.89, 8.55, 32.97], [4.42, 9.98, 30.92], [-1.3, 1.33, 30.92], [0.14, 5.66, 41.17], [0.14, 2.79, 41.18], [-1.3, 4.22, 39.06], [1.57, 4.22, 39.12], [0.14, 5.66, 37.03], [0.14, 2.79, 37.03], [-1.29, 4.23, 34.98], [1.56, 4.23, 34.98], [0.14, 5.68, 32.88], [0.14, 2.8, 32.88], [-1.34, 4.18, 30.84], [1.56, 4.28, 30.91], [3.0, 8.53, 41.17], [3.01, 5.66, 41.18], [1.57, 7.09, 39.06], [4.44, 7.09, 39.12], [3.0, 8.53, 37.03], [3.01, 5.66, 37.03], [1.56, 7.09, 35.0], [4.44, 7.09, 34.99], [2.96, 8.55, 32.97], [3.0, 5.65, 32.92], [1.68, 7.12, 30.81], [4.48, 7.12, 31.12], [-8.47, 8.53, 41.17], [0.14, 14.27, 41.18], [-1.3, 15.7, 39.06], [-7.04, 7.09, 39.12], [-8.47, 8.53, 37.03], [0.14, 14.27, 37.03], [-1.3, 15.7, 35.01], [-7.04, 7.1, 34.99], [-8.46, 8.55, 32.96], [0.15, 14.28, 32.93], [-1.32, 15.74, 30.96], [-7.07, 7.09, 30.94], [-5.6, 11.4, 41.17], [-5.6, 8.53, 41.18], [-7.04, 9.96, 39.06], [-4.17, 9.96, 39.12], [-5.6, 11.4, 37.03], [-5.6, 8.53, 37.03], [-7.03, 9.98, 34.99], [-4.17, 9.97, 34.96], [-5.61, 11.42, 32.9], [-5.65, 8.49, 32.93], [-7.04, 10.01, 30.81], [-4.18, 9.93, 31.12], [-2.73, 14.27, 41.17], [-2.73, 11.4, 41.18], [-4.17, 12.83, 39.06], [-1.3, 12.83, 39.12], [-2.73, 14.27, 37.03], [-2.73, 11.4, 37.03], [-4.18, 12.83, 35.0], [-1.3, 12.83, 34.99], [-2.73, 14.25, 32.97], [-2.73, 11.41, 32.95], [-4.18, 12.86, 30.82], [-1.32, 12.87, 30.96]], "relaxed_positions_A": [[-4.3, 4.3, 6.82], [1.82, 4.31, 6.95], [-1.81, 4.31, 6.95], [-2.15, 6.46, 8.55], [-2.15, 2.15, 8.55], [-0.0, 2.15, 10.08], [0.0, 6.46, 10.09], [4.3, 4.3, 11.59], [0.0, 4.3, 11.59], [2.15, 4.3, 13.12], [-2.15, 4.3, 13.12], [2.15, 2.15, 14.64], [-2.15, 2.15, 14.64], [0.0, 2.15, 16.16], [0.0, 6.46, 16.16], [-4.3, 4.3, 17.68], [0.0, 4.3, 17.68], [2.15, 4.3, 19.2], [-2.15, 4.3, 19.2], [2.15, 2.15, 20.73], [2.15, 6.46, 20.73], [0.0, 2.15, 22.25], [0.0, 6.46, 22.25], [-4.3, 4.3, 23.77], [0.0, 4.3, 23.77], [2.21, 4.27, 25.35], [-2.14, 4.3, 25.29], [-2.07, 6.46, 26.86], [-2.04, 2.18, 26.89], [-0.12, 2.81, 28.76], [0.06, 8.5, 29.13], [0.06, 5.67, 28.59], [-8.6, 8.61, 6.82], [-2.49, 8.61, 6.95], [-6.11, 8.61, 6.95], [2.15, 2.16, 8.55], [-6.46, 6.46, 8.55], [-4.3, 6.45, 10.08], [-4.3, 10.77, 10.09], [0.0, 8.61, 11.59], [-4.3, 8.61, 11.59], [-2.15, 8.61, 13.12], [-6.46, 8.61, 13.12], [-2.15, 6.46, 14.64], [-6.46, 6.46, 14.64], [-4.3, 6.46, 16.16], [-4.3, 10.76, 16.16], [-8.61, 8.61, 17.68], [-4.3, 8.61, 17.68], [-2.15, 8.61, 19.2], [-6.46, 8.61, 19.2], [-2.15, 6.46, 20.73], [-2.15, 10.76, 20.73], [-4.3, 6.46, 22.25], [-4.3, 10.76, 22.25], [-8.61, 8.61, 23.77], [-4.3, 8.61, 23.77], [-2.11, 8.66, 25.38], [-6.5, 8.7, 25.26], [2.09, 2.19, 27.04], [2.19, 15.08, 26.64], [-4.32, 6.44, 28.28], [-3.3, 11.11, 29.06], [-5.11, 8.97, 28.66], [0.01, 8.61, 6.82], [6.12, 8.61, 6.95], [2.5, 8.61, 6.95], [2.15, 10.77, 8.55], [2.15, 6.46, 8.55], [4.3, 6.45, 10.08], [4.3, 10.77, 10.09], [8.61, 8.61, 11.59], [4.3, 8.61, 11.59], [6.46, 8.61, 13.12], [2.15, 8.61, 13.12], [6.46, 6.46, 14.64], [2.15, 6.46, 14.64], [4.3, 6.46, 16.16], [4.3, 10.76, 16.16], [0.0, 8.61, 17.68], [4.3, 8.61, 17.68], [6.46, 8.61, 19.2], [2.15, 8.61, 19.2], [-2.15, 15.07, 20.73], [6.46, 10.76, 20.73], [4.3, 6.46, 22.25], [4.3, 10.76, 22.25], [0.0, 8.61, 23.77], [4.3, 8.61, 23.77], [6.49, 8.63, 25.34], [2.12, 8.61, 25.29], [2.27, 10.76, 26.85], [2.15, 6.45, 26.87], [5.73, 5.95, 29.13], [4.42, 10.65, 28.36], [3.82, 8.02, 28.57], [-4.3, 12.91, 6.82], [1.82, 12.92, 6.95], [-1.81, 12.92, 6.95], [6.46, 6.46, 8.55], [-2.15, 10.76, 8.55], [-0.0, 10.75, 10.08], [0.0, 15.07, 10.09], [4.3, 12.91, 11.59], [0.0, 12.91, 11.59], [2.15, 12.91, 13.12], [-2.15, 12.91, 13.12], [2.15, 10.76, 14.64], [-2.15, 10.76, 14.64], [0.0, 10.76, 16.16], [0.0, 15.07, 16.16], [-4.3, 12.91, 17.68], [0.0, 12.91, 17.68], [2.15, 12.91, 19.2], [-2.15, 12.91, 19.2], [2.15, 10.76, 20.73], [2.15, 15.07, 20.73], [0.0, 10.76, 22.25], [0.0, 15.07, 22.25], [-4.3, 12.91, 23.77], [0.0, 12.91, 23.77], [2.16, 12.86, 25.25], [-2.15, 12.82, 25.26], [-1.81, 15.0, 26.66], [-1.72, 10.81, 26.95], [0.39, 11.47, 28.7], [0.02, 17.23, 29.1], [0.21, 14.33, 28.59], [-5.63, 5.7, 41.21], [2.98, 11.44, 41.22], [1.54, 12.88, 39.11], [-4.19, 4.27, 39.17], [-5.63, 5.7, 37.07], [2.98, 11.44, 37.07], [1.54, 12.87, 35.0], [-4.2, 4.27, 35.0], [-5.63, 5.67, 32.94], [2.98, 11.46, 32.94], [1.52, 12.84, 30.83], [-4.19, 4.25, 31.01], [-2.76, 8.57, 41.21], [-2.76, 5.7, 41.22], [-4.2, 7.14, 39.11], [-1.32, 7.14, 39.17], [-2.76, 8.57, 37.07], [-2.76, 5.7, 37.07], [-4.18, 7.14, 34.99], [-1.31, 7.14, 35.01], [-2.71, 8.56, 32.91], [-2.75, 5.69, 32.92], [-4.22, 7.11, 30.89], [-1.29, 7.13, 30.9], [0.11, 11.44, 41.21], [0.11, 8.57, 41.22], [-1.33, 10.01, 39.11], [1.54, 10.01, 39.17], [0.11, 11.44, 37.07], [0.11, 8.57, 37.07], [-1.32, 10.0, 35.01], [1.54, 10.0, 35.01], [0.12, 11.41, 32.91], [0.11, 8.57, 32.94], [-1.36, 10.08, 30.75], [1.55, 9.97, 30.87], [-2.76, 2.83, 41.21], [5.85, 8.57, 41.22], [4.41, 10.01, 39.11], [-1.32, 1.4, 39.17], [-2.76, 2.83, 37.07], [5.85, 8.57, 37.07], [4.42, 10.0, 35.01], [-1.32, 1.41, 35.03], [-2.76, 2.85, 32.94], [5.88, 8.6, 32.98], [4.39, 10.0, 30.93], [-1.34, 1.4, 30.93], [0.11, 5.7, 41.21], [0.11, 2.83, 41.22], [-1.33, 4.27, 39.11], [1.54, 4.27, 39.17], [0.11, 5.7, 37.07], [0.11, 2.83, 37.07], [-1.32, 4.28, 35.0], [1.54, 4.27, 35.02], [0.12, 5.72, 32.92], [0.11, 2.83, 32.92], [-1.33, 4.23, 30.83], [1.55, 4.31, 30.96], [2.98, 8.57, 41.21], [2.98, 5.7, 41.22], [1.54, 7.14, 39.11], [4.41, 7.14, 39.17], [2.98, 8.57, 37.07], [2.98, 5.7, 37.07], [1.54, 7.13, 35.04], [4.41, 7.13, 35.02], [2.93, 8.59, 32.98], [2.96, 5.69, 32.96], [1.65, 7.15, 30.85], [4.43, 7.14, 31.14], [-8.5, 8.57, 41.21], [0.11, 14.31, 41.22], [-1.33, 15.75, 39.11], [-7.06, 7.14, 39.17], [-8.5, 8.57, 37.07], [0.11, 14.31, 37.07], [-1.32, 15.75, 35.04], [-7.06, 7.14, 35.02], [-8.5, 8.59, 32.98], [0.12, 14.33, 32.95], [-1.34, 15.81, 30.94], [-7.08, 7.15, 30.91], [-5.63, 11.44, 41.21], [-5.63, 8.57, 41.22], [-7.07, 10.01, 39.11], [-4.19, 10.01, 39.17], [-5.63, 11.44, 37.07], [-5.63, 8.57, 37.07], [-7.07, 10.02, 35.02], [-4.19, 10.01, 34.99], [-5.65, 11.45, 32.93], [-5.68, 8.54, 32.96], [-7.07, 10.03, 30.8], [-4.21, 9.98, 31.13], [-2.76, 14.31, 41.21], [-2.76, 11.44, 41.22], [-4.2, 12.88, 39.11], [-1.32, 12.88, 39.17], [-2.76, 14.31, 37.07], [-2.76, 11.44, 37.07], [-4.2, 12.87, 35.02], [-1.33, 12.87, 35.01], [-2.74, 14.29, 32.99], [-2.75, 11.45, 32.96], [-4.18, 12.87, 30.83], [-1.34, 12.93, 30.98]], "largest_force_eV_per_A": 0.079}, "notes_on_the_results": {"warnings": ["InAs's bare levels, and so the dipole, are those of its partly filled plane, and may be far from a real surface's. So may the line-up, where the crystals hardly bond.", "r²SCAN all but closes InAs's gap, so its edges are less sure.", "The Fermi level has reached r²SCAN's own conduction band, whose carriers hold it back, so the barriers are less sure. The edges are read just behind the relaxed atoms.", "A negative barrier's size isn't reliable, since the edges were corrected after the charge had settled, and the k-mesh misses the band's extremum. It means that there is little or no barrier, and that the other is about the gap.", "The joined cell has rearranged, moving an atom of As in InAs by 2.3 Å, and another search could end elsewhere.", "The crystals have begun to react or mix, and the values include that. These atoms have lost at least half of their shortest bonds to their own crystal, and are bonded to the other: 2 As of InAs (from In to Al).", "Alone, the slab of InAs has rearranged, moving an atom of In by 1.2 Å. Its bare levels are that slab's, and the work is measured against it."]}, "run_times": ["structure search with the learned potential PET-MAD and D3 (236 atoms): 503 s on 16 vCPUs (AMD EPYC).", "r²SCAN+rVV10 potentials and edges of a bulk crystal in our DFT code (2 atoms): 4 s on 16 vCPUs (AMD EPYC).", "HSE06 band edges of a bulk crystal in our DFT code (2 atoms): 6 s on 16 vCPUs (AMD EPYC).", "r²SCAN+rVV10 relaxation of a slab in our DFT code, 7 runs (108 to 236 atoms): 94 to 1,520 s each on 16 vCPUs (AMD EPYC, Intel Xeon).", "r²SCAN+rVV10 single point of a slab in our DFT code, 5 runs (128 to 236 atoms): 150 to 705 s each on 60 vCPUs (AMD EPYC, Intel Xeon).", "r²SCAN+rVV10 single point of a slab in our DFT code, 2 runs (108 atoms): 110 to 152 s each on 16 vCPUs (Intel Xeon)."]}